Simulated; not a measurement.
{"material": "Pm-3m LaMg(110) on Fd-3m Si(110)", "family": "metals on semiconductors and insulators", "design": {"substrate": "Si", "film": "LaMg", "fit": 1}, "method": "One abrupt interface between two stoichiometric slabs in vacuum, at 0 K, with the film strained to the substrate. Indices are on the axes of each space group's standard setting. Each crystal was relaxed beforehand in r²SCAN+rVV10 in VASP. The learned potential PET-MAD ranked its faces and endings, and with D3 chose the arrangement, and but for magnetic metals and some other magnets set the film's thinning and inner displacements and each slab's far face, which DFT holds as they are. r²SCAN+rVV10 in our DFT code (PAW, 480 eV, dipole correction) relaxed up to 6 Å on each side of the interface, and the same atoms of each slab alone, for up to three pairs of endings. The values are those of the pair with the highest work of separation less the cost of its two cuts, which is the potential's less what the bare slabs gain in DFT. Band edges are those of the unstrained bulk crystals in HSE06, plus any spin–orbit shift from r²SCAN in VASP, lined up by the atoms' potentials in each slab's middle, and followed to the interface along any field there.", "check_against_measurements": {"summary": "The barriers were compared with published measurements on 249 pairs, whatever face was measured and with a pair's two barriers related by its measured gap, and were 0.45 eV off for electrons and 0.53 for holes (root mean square), with the largest misses on wide gaps. Their differences between two substrates under one metal beat predicting none, though for electrons only narrowly without the gaps of over 5 eV, but those between two metals on one substrate didn't: they were 0.44 eV off against 0.38, though 70% of those measured at 0.2 eV or more had the right sign. The works were compared with those of 62 pairs, mostly from liquid drops on ceramics or glass and then raised by 28% (the median by which the solid metals' calculated surface energies exceed their liquids' measured surface tensions), and were 0.76 J/m² too high on average, most of all on nitrides, SiC and diamond, and their differences were worse than predicting none (1.04 against 0.54 J/m²). The dipole is unchecked. Where two metals' barriers were calculated to differ by 0.65 eV or more, the measured difference was typically a third of that, so a ranking of metals is the calculation's, and may not hold in real contacts. The 25 electron barriers that were calculated at 0.6 eV or less, with 1.5 eV or more for holes, were 0.5 eV too low on average. About a fifth of the library was added after this comparison: most of its magnets, ordered alloys and semimetals, every crystal of over 24 atoms, and those with Pr, Nd or a noble gas. Eleven electron barriers with those metals, seven of them Cr's, were then 0.77 eV off, or 0.43 without Cr on BN, which was 2.2 eV too low. Three more were stopped unfinished.", "properties": {"electron barrier": {"bar": "missed, with an error in a change of substrate of 0.63 eV, against a bar of 0.40 and 1.31 for predicting no change", "least_change_taken_as_resolved": "0.65 eV"}, "hole barrier": {"bar": "missed, with an error in a change of substrate of 0.80 eV, against a bar of 0.40 and 1.71 for predicting no change", "least_change_taken_as_resolved": "0.8 eV"}}, "failed": {"a barrier's change between two metals on one substrate": "an error of 0.44 eV, against a bar of 0.40 and 0.38 for predicting no change", "work of separation": "an error in a change of 1.04 J/m², against a bar of 0.45 and 0.54 for predicting no change"}}, "known_limit": "Against measurements of liquid metals on crystals with a gap, this method's works of separation did worse than predicting no change. They are those of ideal, clean faces, and can be many times the measured ones, above all on diamond, SiC and nitrides. Our DFT code often warns that a k-mesh, which is shifted off Γ, lacks the crystal's symmetry. For 107 bulk crystals with that warning, the HSE06 gaps were within 0.1 eV of VASP's. Its effect on the slabs is untested.", "warnings": ["Nothing tests how far the two crystals would react in time, or whether this interface could be grown. Other faces, endings or oxygen contents can give very different values."], "caution": "Some of these results are doubtful; see the notes after them.", "substrate": {"formula": "Si", "space_group": "Fd-3m", "lattice_lengths_A": [5.431, 5.431, 5.431], "face": "(110)", "cells_in_the_ending": 1, "outer_planes_before_relaxing": "Si₂, Si₂ at 1.9 Å", "hse06_gap_eV": 1.12, "r2scan_rvv10_gap_without_spin_orbit_coupling_eV": 0.72, "spin_orbit_coupling_included": false, "bare_ionisation_energy_eV": 5.52, "bare_electron_affinity_eV": 4.4}, "film": {"formula": "LaMg", "space_group": "Pm-3m", "lattice_lengths_A": [3.963, 3.963, 3.963], "face": "(110)", "cells_in_the_ending": 1, "outer_planes_before_relaxing": "LaMg, LaMg at 2.8 Å", "on_the_relaxed_bare_face": "each element's outermost atom lies at a depth of 0.0 Å for La and 0.2 Å for Mg", "note": "The lattice lengths are the unstrained crystal's, and the bare levels the strained film's.", "bare_work_function_eV": 3.29}, "fit": "2 cells of LaMg(110) on 2 of Si(110), with [1-1-1] along [1-1-2], in 41.7 Å² and 72 atoms; the film is strained by −3.1% and −3.1% in the plane and +1.9% along its normal", "values": {"electron_barrier_eV": 0.39, "hole_barrier_eV": 0.73, "work_of_separation_J_per_m2": 2.99, "shortest_distance_across_A": 2.76, "interface_dipole_eV": -1.5}, "standard_errors": {}, "definitions": {"electron_barrier_eV": "The substrate's conduction edge less the Fermi level.", "hole_barrier_eV": "The Fermi level less the substrate's valence edge.", "work_of_separation_J_per_m2": "The energy to part the interface into two relaxed slabs, with the film still strained.", "shortest_distance_across_A": "The shortest distance between an atom of the substrate and one of the film.", "interface_dipole_eV": "How far joining raises the film's levels against the substrate's, from where a common vacuum level puts them."}, "search": ["the learned potential PET-MAD, with D3's dispersion, relaxed 32 placings, and has a work of separation of 3.00 J/m² for this one", "Si ends, before relaxing and in one cell of its face, in Si₂, Si₂ at 1.9 Å", "LaMg ends, before relaxing and in one cell of its face, in LaMg, LaMg at 2.8 Å", "the far face of Si, away from the interface, is capped with hydrogen, which the count of atoms includes"], "other_endings": [], "bonding": "shortest distance across 2.76 Å (Mg–Si, the film's atom first); contacts within 1.17 times their covalent radii and 0.7 Å of both atoms' shortest: Mg–Si 14.4 per nm² at 2.76–2.94 Å, La–Si 19.2 per nm² at 3.06–3.30 Å", "structure": {"cell_A": [[3.84, 5.431, 0.0], [-3.84, 5.431, 0.0], [0.0, 0.0, 50.4]], "symbols": "Si Si Si Si Si Si Si Si Si Si Si Si Si Si Si Si Si Si Si Si Si Si Si Si H H Si Si Si Si Si Si Si Si Si Si Si Si Si Si Si Si Si Si Si Si Si Si Si Si H H La Mg La Mg La Mg La Mg La Mg La Mg La Mg La Mg La Mg La Mg", "substrate_atoms": 52, "positions_from_the_learned_potential_A": [[0.01, 1.35, 8.6], [-1.91, 5.45, 8.6], [1.93, 4.08, 10.5], [0.01, 2.72, 10.5], [0.0, 1.36, 12.41], [-1.92, 5.44, 12.41], [1.92, 4.07, 14.33], [-0.0, 2.72, 14.33], [-0.0, 1.36, 16.25], [-1.92, 5.43, 16.25], [1.92, 4.07, 18.17], [-0.0, 2.72, 18.17], [0.0, 1.36, 20.09], [-1.92, 5.43, 20.09], [1.92, 4.07, 22.01], [0.0, 2.72, 22.01], [0.0, 1.36, 23.93], [-1.92, 5.43, 23.93], [1.92, 4.06, 25.83], [-0.0, 2.71, 25.86], [-0.01, 1.35, 27.79], [-1.93, 5.43, 27.73], [1.91, 4.01, 29.55], [-0.01, 2.63, 29.75], [0.01, 2.22, 7.38], [-1.91, 4.58, 7.38], [0.01, 6.79, 8.6], [1.93, 5.45, 8.6], [-1.91, 4.08, 10.5], [0.01, 8.15, 10.5], [0.0, 6.79, 12.41], [1.92, 5.44, 12.41], [-1.92, 4.07, 14.33], [-0.0, 8.15, 14.33], [0.0, 6.79, 16.25], [1.92, 5.43, 16.25], [-1.92, 4.07, 18.17], [-0.0, 8.15, 18.17], [0.0, 6.79, 20.09], [1.92, 5.43, 20.09], [-1.92, 4.07, 22.01], [0.0, 8.15, 22.01], [0.0, 6.79, 23.93], [1.92, 5.43, 23.93], [-1.92, 4.06, 25.83], [-0.0, 8.14, 25.86], [-0.01, 6.78, 27.79], [1.91, 5.43, 27.73], [-1.93, 4.01, 29.56], [-0.01, 8.07, 29.75], [0.01, 7.65, 7.38], [1.93, 4.58, 7.38], [-0.02, 5.38, 43.02], [-1.94, 8.1, 42.97], [-0.02, 8.11, 40.24], [-1.93, 5.39, 40.26], [-0.02, 5.39, 37.41], [-1.94, 8.11, 37.41], [-0.03, 8.12, 34.72], [-1.93, 5.39, 34.34], [-0.01, 5.43, 31.43], [1.91, 2.72, 31.95], [-0.02, 10.82, 43.02], [1.9, 8.1, 42.97], [-0.02, 2.68, 40.24], [1.91, 5.39, 40.26], [-0.02, 10.82, 37.41], [1.9, 8.11, 37.41], [-0.01, 2.68, 34.72], [1.91, 5.41, 34.34], [3.83, 5.43, 31.43], [1.91, 8.15, 31.96]], "relaxed_positions_A": [[0.01, 1.35, 8.6], [-1.91, 5.45, 8.6], [1.93, 4.08, 10.5], [0.01, 2.72, 10.5], [0.0, 1.36, 12.41], [-1.92, 5.44, 12.41], [1.92, 4.07, 14.33], [0.0, 2.72, 14.33], [0.0, 1.36, 16.25], [-1.92, 5.43, 16.25], [1.92, 4.07, 18.17], [0.0, 2.72, 18.17], [0.0, 1.36, 20.09], [-1.92, 5.43, 20.09], [1.92, 4.07, 22.01], [0.0, 2.72, 22.01], [0.0, 1.36, 23.93], [-1.92, 5.43, 23.93], [1.92, 4.07, 25.84], [-0.0, 2.72, 25.86], [-0.0, 1.36, 27.8], [-1.92, 5.44, 27.74], [1.92, 4.03, 29.61], [-0.01, 2.61, 29.81], [0.01, 2.22, 7.38], [-1.91, 4.58, 7.38], [0.01, 6.79, 8.6], [1.93, 5.45, 8.6], [-1.91, 4.08, 10.5], [0.01, 8.15, 10.5], [0.0, 6.79, 12.41], [1.92, 5.44, 12.41], [-1.92, 4.07, 14.33], [0.0, 8.15, 14.33], [0.0, 6.79, 16.25], [1.92, 5.43, 16.25], [-1.92, 4.07, 18.17], [0.0, 8.15, 18.17], [0.0, 6.79, 20.09], [1.92, 5.43, 20.09], [-1.92, 4.07, 22.01], [0.0, 8.15, 22.01], [0.0, 6.79, 23.93], [1.92, 5.43, 23.93], [-1.92, 4.07, 25.84], [-0.0, 8.15, 25.86], [-0.0, 6.79, 27.8], [1.92, 5.44, 27.74], [-1.93, 4.03, 29.61], [-0.0, 8.04, 29.81], [0.01, 7.65, 7.38], [1.93, 4.58, 7.38], [-0.01, 5.32, 43.13], [-1.93, 8.04, 43.08], [-0.01, 8.05, 40.35], [-1.92, 5.33, 40.38], [-0.01, 5.33, 37.52], [-1.93, 8.05, 37.52], [-0.01, 8.02, 34.8], [-1.93, 5.31, 34.49], [-0.01, 5.42, 31.54], [1.91, 2.71, 32.03], [-0.01, 10.75, 43.13], [1.91, 8.04, 43.08], [-0.01, 2.62, 40.35], [1.92, 5.33, 40.38], [-0.01, 10.76, 37.52], [1.91, 8.05, 37.52], [-0.01, 2.59, 34.8], [1.91, 5.31, 34.49], [3.83, 5.42, 31.54], [1.91, 8.14, 32.03]], "largest_force_eV_per_A": 0.019}, "notes_on_the_results": {"warnings": ["Alone, the slab of Si has states deep in its gap, as a face that isn't fully reconstructed does. Its bare levels, the dipole and the work may therefore be far from a real surface's, and so may the line-up where the crystals hardly bond."]}, "run_times": ["structure search with the learned potential PET-MAD and D3 (72 atoms): 94 s on 16 vCPUs (Intel Xeon).", "r²SCAN+rVV10 potentials and edges of a bulk crystal in our DFT code (2 atoms): 5 s on 16 vCPUs (Intel Xeon).", "HSE06 band edges of a bulk crystal in our DFT code (2 atoms): 6 s on 16 vCPUs (Intel Xeon).", "r²SCAN+rVV10 relaxation of a slab in our DFT code, 3 runs (20 to 72 atoms): 78 to 118 s each on 16 vCPUs (AMD EPYC).", "r²SCAN+rVV10 single point of a slab in our DFT code, 3 runs (20 to 72 atoms): 23 to 113 s each on 16 vCPUs (AMD EPYC, Intel Xeon)."]}